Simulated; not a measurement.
{"property": "nucleation of a metal on a surface: a small cluster, flat against heaped", "metal": "Pd", "atoms": 3, "substrate": "bare tetragonal W₂N(001), of the β-Mo₂N type", "series": ["Pd clusters on bare tetragonal W₂N(001), of the β-Mo₂N type, by the number of atoms", "Clusters of 3 atoms on bare tetragonal W₂N(001), of the β-Mo₂N type, by the metal", "Clusters of 3 Pd atoms, by the substrate"], "slab": "The slab was cut from the bulk crystal, with 4 atomic layers. The lowest 2 are held at the bulk's places. Its cell has 96 atoms. This ordered crystal is a model of the cubic phase, whose N atoms are disordered. So a structure in which the slab's atoms have moved far can count some of that gain as binding.", "method": "Plane-wave PAW DFT, with a dipole correction, a 3×3 k-mesh and 0.15 eV of Gaussian smearing, from which the energies are extrapolated to none. PBEsol (cutoff 510 eV) chose the structures. r²SCAN+rVV10 (510 eV) and RPBE (510 eV) relaxed those again wherever they give a value, with no wider search. All are on r²SCAN+rVV10's lattice. In the DFT code each final energy had a search for lower electronic states with collinear spins, which doesn't try every magnetic order. There is no spin–orbit, zero-point or thermal term, and no vibrations were calculated. The free atom is in each method's lowest state, which needn't be the real atom's.", "search": "The learned potentials PET-MAD-S v1.6.0 and PET-OMat-S v1.0.0 (with D3) and a third one relaxed 370 random, grown and altered starts, and any that split or came within 4.3 Å of its periodic image was dropped. PBEsol at 450 eV on a 2×2 k-mesh shifted off Γ began to relax 14 of their low structures, and went on with 7, of which 3 had the full settings. A potential also chose some of the relaxations' steps, but every structure here ends on DFT's own forces (at most 0.06 eV/Å, or 0.08 in the other relaxed methods).", "definitions": "A cluster is heaped if an atom sits on top of others, or stands over 1.2 Å above one and clearly further from the slab, so an upright one counts. Any other is called flat, and can be tilted, puckered or even three-dimensional. Either may be a saddle. One under which a bond of the slab has parted counts apart, as reacted. Reactions, alloying and defects weren't searched for. But for their difference, the energies are of the lower of flat and heaped, and a positive binding is a gain.", "known_errors": "This method missed our own marks against measurements. In r²SCAN+rVV10, dimers' binding on metals had a median error of 47% (0.09 eV; always guessing the measured median gives 34%), too strong in 6 of 14, with the right sign in 10 of 11 changes over 0.1 eV. Lone atoms' binding, nearly all on metals, had a median error of 26% (0.53 eV; always guessing the measured median gives 15%), too strong in 21 of 26, with the right sign in 48 of 62 changes over 0.1 eV. Whether the flat cluster of six is the lower gave the observed wetting in 50 of 59 pairs, and wrongly said 'wets' in 9 and 'does not wet' in 0, while guessing that metals alone are wetted gets 50. No nitride, silica or passivated face was among these. A search of twice the effort from another seed, on 25 random pairs of this sort, ended over 0.1 eV lower for 8 of 129 structures and as much higher for 1 (by at most 1.2 eV, or 11% of that one's binding against free atoms). It found 6 forms that the first hadn't, and missed 3. With a denser mesh (and a metal one layer thicker) or a wider sheet, the binding per atom of 12 clusters of four against free atoms moved by at most 0.09 eV (2%). Heaped less flat moved by at most 0.11 eV (10% of its mean size), but for one case whose new search missed the lowest heap, by 2.0 eV.", "doubts": ["Bulk Pd is magnetic in r²SCAN+rVV10 and RPBE, which the real metal isn't.", "Some of these results are doubtful; see the notes after them."], "energies_eV": {"binding per atom, against lone adatoms": {"PBEsol": -0.28, "r²SCAN+rVV10": -0.26, "RPBE": -0.32}, "binding of the last atom, against a lone adatom": {"PBEsol": 0.53, "r²SCAN+rVV10": 0.41, "RPBE": 0.3}, "energy per atom over the bulk metal": {"PBEsol": -0.12, "r²SCAN+rVV10": -0.11, "RPBE": -0.29}, "binding per atom, against free atoms": {"PBEsol": 4.57, "r²SCAN+rVV10": 4.55, "RPBE": 3.38}}, "agreement_on_the_sign": {"binding per atom, against lone adatoms": "all 3 methods agree"}, "forms_not_found": {"heaped": "Of the heaped structures that PBEsol followed, 2 became flat."}, "reacted_over_the_lowest_intact_in_PBEsol_eV": -0.47, "structures_in_PBEsol": {"surface_cell_ang": [[12.1, 0.0], [0.0, 12.1]], "flat": {"shape": "planar", "raised_atoms": 0, "distances_between_neighbours_ang": [2.73, 2.74], "each_atom's_nearest_in_the_slab_ang": ["W 2.67, W 2.70, W 2.74, W 2.80", "N 2.15", "W 2.66, W 2.71, W 2.73, W 2.81"], "heights_over_the_clean_slab's_highest_atom_but_H_ang": [1.48, 1.81, 1.48], "largest_move_of_a_slab_atom_but_H_ang": 0.31, "bader_charge_e": -1.21, "atoms'_Hirshfeld_moments_muB": [0.0, 0.0, 0.0], "moment_of_the_cell_muB": 0.0, "work_function_eV": 4.26, "binding_within_the_cluster_lifted_off_and_frozen_eV": 2.78, "binding_of_that_frozen_cluster_to_the_slab_eV": 10.92, "distance_to_its_periodic_image_ang": 9.4, "atoms_from_its_middle_ang": ["Pd -1.89 -1.06 -0.11", "Pd 0.81 -0.82 0.22", "Pd 1.07 1.89 -0.11"], "nearest_slab_atoms_ang": ["N 1.13 -1.11 -1.89", "W 2.64 0.55 -1.79", "W -0.53 -2.62 -1.79", "W -3.37 0.40 -1.83", "W -0.38 3.39 -1.83", "W -0.41 0.42 -1.88", "W -3.44 -2.54 -1.91", "W 2.56 3.46 -1.91", "W 2.58 -2.56 -1.95"]}, "reacted": {"shape": "planar", "distances_between_neighbours_ang": [2.66, 2.66], "each_atom's_nearest_in_the_slab_ang": ["N 2.02", "N 2.02", "W 2.65, W 2.66, W 2.78, W 2.86"], "heights_over_the_clean_slab's_highest_atom_but_H_ang": [1.3, 1.28, 1.45], "slab_bonds_parted": {"N–W": 6}, "largest_move_of_a_slab_atom_but_H_ang": 1.98, "bader_charge_e": -1.0, "atoms'_Hirshfeld_moments_muB": [0.0, 0.0, 0.0], "moment_of_the_cell_muB": 0.0, "work_function_eV": 4.37, "distance_to_its_periodic_image_ang": 9.4, "atoms_from_its_middle_ang": ["Pd -1.77 0.89 -0.04", "Pd 0.89 -1.77 -0.06", "Pd 0.88 0.88 0.11"], "nearest_slab_atoms_ang": ["N -3.78 0.89 -0.28", "N 0.89 -3.78 -0.28", "W -0.53 -0.50 -1.85", "W 2.52 -0.37 -1.57", "W -0.37 2.51 -1.58", "W 2.32 -3.73 -1.58", "W 2.42 2.42 -1.74", "W -3.73 2.31 -1.58", "W -0.59 -3.82 -1.52", "W -3.81 -0.60 -1.52"]}}, "lone_adatom": {"binding_against_the_free_atom_eV": {"PBEsol": 4.84, "r²SCAN+rVV10": 4.81, "RPBE": 3.7}, "in_PBEsol": {"each_atom's_nearest_in_the_slab_ang": ["W 2.70, W 2.70, W 2.77, W 2.78"], "heights_over_the_clean_slab's_highest_atom_but_H_ang": [1.48], "largest_move_of_a_slab_atom_but_H_ang": 0.06, "bader_charge_e": -0.54, "atoms'_Hirshfeld_moments_muB": [0.0], "moment_of_the_cell_muB": 0.0, "work_function_eV": 4.06}}, "free_atom's_unpaired_electrons": {"PBEsol": 0.0, "r²SCAN+rVV10": 0.0, "RPBE": 0.0}, "bulk_metal_cohesive_energy_eV": {"PBEsol": 4.44, "r²SCAN+rVV10": 4.44, "RPBE": 3.09}, "clean_slab_in_PBEsol": {"work_function_eV": 4.0}, "other_runs": "Those of the lone adatom, the clean slab and the other references are in this pair's record of two atoms, and each smaller cluster's in its own.", "notes_on_the_results": {"doubts": ["With 2 and 3 Pd a reacted structure lies lower in PBEsol, so the intact ones that the energies use are only metastable.", "The clean slab is magnetic in r²SCAN+rVV10, which may be an artefact, and the energies there include whatever of that magnetism the metal quenches."]}, "run_times": ["relaxations with a learned potential, and not DFT, 3 runs (99 atoms): 1 to 15 s each on one shared H100.", "search for a cluster's structures on the learned potential PET-MAD-S v1.6.0 (99 atoms): 465 s on 8 vCPUs (Intel Xeon).", "search for a cluster's structures on the learned potential PET-OMat-S v1.0.0 (99 atoms): 669 s on 8 vCPUs (AMD EPYC).", "PBEsol points of a first look at a cluster, in the DFT code, 5 runs (99 atoms): 92 to 327 s each on 8 vCPUs (AMD EPYC, Intel Xeon).", "PBEsol points of a first look at a cluster (first steps chosen on PET-MAD-S v1.6.0, corrected to them), in the DFT code, 3 runs (99 atoms): 175 to 315 s each on 8 vCPUs (AMD EPYC, AMD EPYC 9755, Intel Xeon).", "PBEsol points of a first look at a cluster (first steps chosen on PET-OMat-S v1.0.0, corrected to them), in the DFT code, 6 runs (99 atoms): 113 to 183 s each on 8 vCPUs (AMD EPYC, Intel Xeon).", "PBEsol points that relax a cluster (first steps chosen on PET-OMat-S v1.0.0, corrected to them), in the DFT code, 4 runs (99 atoms): 144 to 1,150 s each on 8 vCPUs (AMD EPYC, AMD EPYC 9755, Intel Xeon).", "PBEsol points that relax a cluster (first steps chosen on PET-MAD-S v1.6.0, corrected to them), in the DFT code (99 atoms): 424 s on 8 vCPUs (Intel Xeon).", "PBEsol points that relax a cluster, with the search for lower states (first steps chosen on PET-MAD-S v1.6.0, corrected to them), in the DFT code (99 atoms): 621 s on 32 vCPUs (Intel Xeon).", "PBEsol points that relax a cluster, with the search for lower states, in the DFT code (99 atoms): 870 s on 32 vCPUs (AMD EPYC).", "PBEsol points that relax a cluster, with the search for lower states (first steps chosen on PET-OMat-S v1.0.0, corrected to them), in the DFT code (99 atoms): 702 s on 32 vCPUs (AMD EPYC 9755).", "r²SCAN+rVV10 points that relax a cluster, with the search for lower states, in the DFT code (99 atoms): 2,557 s on 32 vCPUs (AMD EPYC).", "RPBE points that relax a cluster, with the search for lower states, in the DFT code (99 atoms): 1,034 s on 32 vCPUs (Intel Xeon).", "PBEsol single points of a cluster lifted off its slab, with the search for lower states, in the DFT code (3 atoms): 44 s on 8 vCPUs (AMD EPYC 9755)."]}